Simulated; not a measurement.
{"formula": "RaSb2F12", "space_group": "C2", "property": "effective masses", "method": {"name": "r²SCAN+rVV10 without spin–orbit coupling or phonons, as the bare bands' conductivity masses, averaged over each edge's carriers at 300 K", "program": "The DFT code and BoltzTraP2 26.3.1"}, "notes": ["The layers lie in the ab plane.", "A carrier's mass is the harmonic mean over directions.", "The distance to the next band is the least at one k-point, among the states within 0.1 eV of the edge.", "A density-of-states mass gives the effective density of states at 300 K, and can lie under the conductivity mass where a band isn't parabolic.", "Values are capped at 50 mₑ. A heavier mass is only rough, and the interpolation's noise can make it far too light.", "Coordinates of k are in the reciprocal axes of the conventional cell.", "The remaining notes are on the crystal's structure and ground state.", "Nearly all the compounds of Ra from which the hull is built are copies of like elements' compounds, so a missing competing phase is likelier than usual.", "The gap of a halide in r²SCAN+rVV10 is typically 25 to 35% too narrow, by our tests."], "caution": "Some of these results are doubtful; see the notes after them.", "values": {"electron_mass_mₑ": 0.84, "electron_masses_by_direction_mₑ": {"along b": 0.87, "across that direction": 0.82}, "electron_mass_within_layers_mₑ": 0.84, "electron_density_of_states_mass_mₑ": 0.81, "effective_density_of_conduction_states_at_300_K_per_cm3": 1.8e+19, "conduction_bottom_at": "Γ", "distance_to_the_next_conduction_band_eV": 0.75, "hole_mass_mₑ": "over 50", "hole_masses_by_direction_mₑ": {"at 4° from a": "over 50", "at 4° from the normal to the ab plane": "over 50", "along b": "over 50"}, "hole_mass_within_layers_mₑ": "over 50", "hole_density_of_states_mass_mₑ": 32, "effective_density_of_valence_states_at_300_K_per_cm3": 4.5e+21, "valence_top_at": "zone-boundary point k = (0.5, 0.5, −0.5)", "distance_to_the_next_valence_band_eV": 0.03}, "structure": {"cell": {"a": 4.987, "b": 9.894, "c": 9.735, "beta": 100.08}, "sites": [["Ra", "2a", 0, 0, 0], ["Sb", "4c", 0.0182, 0.2987, 0.7314], ["F", "4c", 0.0821, 0.4415, 0.1501], ["F", "4c", 0.1491, 0.1529, 0.6426], ["F", "4c", 0.1788, 0.9108, 0.2805], ["F", "4c", 0.2117, 0.3661, 0.4236], ["F", "4c", 0.2378, 0.2385, 0.9073], ["F", "4c", 0.244, 0.691, 0.7912]], "relaxed_in": "r²SCAN+rVV10", "starting_structure": "a guess, made by putting other elements into another crystal's structure, with its cell estimated from like compounds, by learned potentials and a fit to DFT's volumes"}, "ground_state": {"method": "r²SCAN+rVV10", "program": "dft", "energy_above_hull_meV_per_atom": 0, "magnetic_order": "none"}, "notes_on_the_results": {"notes": ["Holes, whose edge lies at the zone-boundary point k = (0.5, 0.5, −0.5): 55 mₑ at 4° from a, 110 at 4° from the normal to the ab plane and 340 along b, with a harmonic mean of 98. Within the layers the mass runs from 56 mₑ along a to 340 along b, with a harmonic mean of 96. Their density-of-states mass, with all bands and valleys, is 31.9 mₑ. At the edge's own wavevector, the next band lies 0.12 eV lower. Among the states within 0.1 eV of the edge, that vertical distance falls to about 0.03 eV.", "HSE06 puts the valence top at zone-boundary point k = (0, 1, 0), so the holes' masses may differ from these.", "The remaining notes are on the crystal's structure and ground state.", "The crystal's relaxation began in space group P1 with 15 atoms in the primitive cell, and ended within 0.03 Å of the higher symmetry of space group C2."], "on_the_method": {"known_error": "We have no test on bands as narrow as its holes', whose masses depend strongly on the functional, and whose real carriers often hop as small polarons, while in our tests the electrons' masses of 12 semiconductors were 8% off HSE06's."}}, "run_times": {"this_property": ["r²SCAN+rVV10 single point with band energies, 5 runs (15 atoms, 48 k-points): from 34 s to 64 s (both of those: bands at 320 k-points) on 16 vCPUs, summing to 3.6 min.", "BoltzTraP2, band interpolation and Boltzmann transport (15 atoms, 9 bands, 470 irreducible k-points): 11 s on 4 vCPUs (Intel Xeon).", "Together these used 58 vCPU-minutes."]}}